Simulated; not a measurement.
{"title": "He dissolved in IrAl, between its sites and at its vacancies", "series": ["He in intermetallic compounds, at vacancies", "He in intermetallic compounds, between the sites", "Light impurities in IrAl, at Al vacancies", "Light impurities in IrAl, at Ir vacancies", "Light impurities in IrAl, between the sites"], "method": "Plane-wave PAW DFT in VASP 6.6.1, in a neutral periodic cell of the ideal crystal, of fixed size, with no spin–orbit coupling. The supercells have no spin, though PBEsol tested the guest's main structures for a moment. The learned potentials PET-MAD-S 1.6 and PET-OMAD-S 1.0 proposed structures and shaped the optimiser's steps, and give none of the values. r²SCAN relaxed them with quicker settings: a coarse 2×2×2 k-mesh, a smearing of 0.2 eV, a cutoff of 400 eV, and softer PAW datasets, some with fewer semicore shells. Those also gave the guest's force constants, by central differences with the host held still. Its final energies are single points at 500 eV, with the recommended or harder datasets, on a 5×5×5 mesh in the coarse mesh's density (Harris's energy), extrapolated from a smearing of 0.1 eV to none. For those each structure was given any symmetry that it had within 0.1 Å, and stretched to those datasets' lattice, which was relaxed at 800 eV. r²SCAN+rVV10, PBEsol and RPBE gave single points at those structures on the coarse mesh, stretched to each one's own lattice (for r²SCAN+rVV10 only to first order, by the pressure), and take r²SCAN's correction for the mesh and its force constants. Each relaxed its own gases and elements.", "search": "Each potential relaxed the guest from starts all over the crystal and within 2.8 Å of each vacancy, and shook the lowest forms. Forms with a neighbour of another element in the vacancy, and the guest at that neighbour's site, were also sought. r²SCAN screened the unlike low ones by single points, and relaxed the likeliest. A lower form can be missed, and the guest meets no other defect or guest. Twenty random cases were searched again, harder and from another seed but with the same potentials. They gave no lower interstitial, and one trap that was 0.04 eV lower. ", "definitions": "A solution energy is that of putting one guest atom in the crystal, in the lowest form found, and is positive where that costs energy. It's static unless it has the zero-point energies, of the guest and the gas alone. At a vacancy the guest may take the empty site or lie beside it, and the removed atom joins its own pure element (face-centred cubic Al; face-centred cubic Ir), so those energies are lower in a crystal that is poor in that element, and the sites are not for one equilibrium. A binding energy is that gained when an interstitial guest meets a vacancy that is already there. A solubility is the guests per host atom in equilibrium with 1 bar of each named gas, for an ideal gas and guests that don't meet. Above about −2 it only says how far the guest's activity must fall for the solution to be dilute, and any compound that the guest forms with the host would cap it. Values at a temperature count the guest's own harmonic vibrations and its equivalent places, but not the host's vibrations, expansion, melting or changes of phase, which can be worth a decade or two. A relaxation volume is the defect's swelling of the crystal at a fixed shape: the rise in the cell's pressure times its volume, over the bulk modulus for an even scaling of the perfect crystal. A free crystal's can differ much where the crystal is anisotropic or its atoms shift under pressure, and a small one even in sign. The strain energy is roughly what the even swelling would release, and hasn't been taken off.", "known_errors": "We found no sound measurement for this sort of guest and host, so these values are unchecked. In tests, a still finer mesh moved solution and binding energies by up to 0.07 eV (6%) in eight cases, harder datasets at 600 eV by up to 0.04 eV (1%) in six, and a self-consistent density moved five solution energies by up to 0.03 eV (1%). Seventeen metals' vacancies were within 3% of a second program's. The fine mesh's own correction can be 0.6 eV (20 to 60%), so the other methods, which borrow it, aren't wholly independent. The cell's size wasn't tested. Relaxation volumes come from the coarse mesh, and were up to 12% off for five interstitials, and probably about 20% for copper's vacancy, though one doubtful test gave 50%.", "doubts": ["Some of these results are doubtful; see the notes after them."], "host": {"name": "IrAl", "structure": "CsCl type", "space_group": "Pm-3m (221)", "r²SCAN lattice constants, Å": [2.994, 2.994, 2.994], "r²SCAN bulk modulus, under a uniform stretch with no relaxation, GPa": 253, "supercell": "108 sites, about 13 Å or more from their images", "formation energy, eV per atom": {"r²SCAN": -1.07, "r²SCAN+rVV10": -1.06, "PBEsol": -0.94, "RPBE": -0.94}, "r²SCAN mean Bader charges, e": {"Ir": -2.25, "Al": 2.25}}, "forms": {"as an interstitial": {"solution energy, eV": {"from He gas": {"static": {"r²SCAN": 5.91, "r²SCAN+rVV10": 5.93, "PBEsol": 5.67, "RPBE": 5.74}, "with zero-point energies": {"r²SCAN": 6.05, "r²SCAN+rVV10": 6.07, "PBEsol": 5.81, "RPBE": 5.88}}}, "agreement": "r²SCAN, r²SCAN+rVV10, PBEsol and RPBE put the static solution energy from He gas from 5.67 to 5.93 eV, a spread of 4% of r²SCAN's value.", "log₁₀ of the solubility in this form": {"under He": {"100 °C": {"r²SCAN": -86.7, "r²SCAN+rVV10": -86.9, "PBEsol": -83.4, "RPBE": -84.4}, "400 °C": {"r²SCAN": -50.7, "r²SCAN+rVV10": -50.8, "PBEsol": -48.9, "RPBE": -49.4}, "800 °C": {"r²SCAN": -34.0, "r²SCAN+rVV10": -34.1, "PBEsol": -32.8, "RPBE": -33.2}}}, "r²SCAN's lowest form": {"form": "The guest lies 0.92 Å from the nearest site, which is one of Al.", "guest's nearest atoms' distances, Å": {"Al": [1.47]}, "guest's Bader charge, e": -0.16, "guest's Bader volume, Å³": 3.6, "quanta of the guest's vibrations, meV": [60, 60, 159], "relaxation volume, Å³": 9.5, "strain energy of the fixed cell, eV": 0.05, "atoms around the guest (x y z from it, Å)": "Al -0.85 -0.85 -0.85; Ir 1.13 1.13 1.13; Ir 0.99 -2.05 0.99; Ir -2.05 0.99 0.99; Ir 0.99 0.99 -2.05; Al -0.51 -0.51 2.46; Al 2.46 -0.51 -0.51; Al -0.51 2.46 -0.51; Ir -2.03 -2.03 0.96; Ir 0.96 -2.03 -2.03; Ir -2.03 0.96 -2.03"}}, "at the Al vacancy": {"lone vacancy's formation energy, eV": {"r²SCAN": 1.42, "r²SCAN+rVV10": 1.49, "PBEsol": 1.56, "RPBE": 1.27}, "solution energy, with the making of the vacancy, eV": {"from He gas": {"static": {"r²SCAN": 3.06, "r²SCAN+rVV10": 3.09, "PBEsol": 3.1, "RPBE": 3.01}, "with zero-point energies": {"r²SCAN": 3.16, "r²SCAN+rVV10": 3.19, "PBEsol": 3.2, "RPBE": 3.11}}}, "binding energy, eV": {"static": {"r²SCAN": 4.27, "r²SCAN+rVV10": 4.33, "PBEsol": 4.13, "RPBE": 4.0}, "with zero-point energies": {"r²SCAN": 4.31, "r²SCAN+rVV10": 4.37, "PBEsol": 4.17, "RPBE": 4.04}}, "agreement": "r²SCAN, r²SCAN+rVV10, PBEsol and RPBE put the static binding energy from 4.00 to 4.33 eV, a spread of 8% of r²SCAN's value.", "log₁₀ of the vacancies per host atom that would trap half of the guests": {"100 °C": {"r²SCAN": -57.6, "r²SCAN+rVV10": -58.4, "PBEsol": -55.7, "RPBE": -54.0}, "400 °C": {"r²SCAN": -31.8, "r²SCAN+rVV10": -32.2, "PBEsol": -30.7, "RPBE": -29.7}, "800 °C": {"r²SCAN": -19.8, "r²SCAN+rVV10": -20.0, "PBEsol": -19.1, "RPBE": -18.5}}, "in r²SCAN": {"form": "The guest is on a site of Al, 0.0 Å from its centre.", "guest's nearest atoms' distances, Å": {"Ir": [2.63, 2.63, 2.63, 2.63, 2.63, 2.63, 2.63, 2.63], "Al": [2.93, 2.93, 2.93, 2.93, 2.93, 2.93]}, "guest's Bader charge, e": -0.09, "guest's Bader volume, Å³": 4.8, "quanta of the guest's vibrations, meV": [67, 67, 67], "relaxation volume, Å³": -4.0, "strain energy of the fixed cell, eV": 0.01, "atoms around the guest (x y z from it, Å)": "Ir 1.52 -1.52 -1.52; Ir -1.52 1.52 -1.52; Ir 1.52 1.52 1.52; Ir -1.52 -1.52 -1.52; Ir 1.52 -1.52 1.52; Ir -1.52 1.52 1.52; Ir -1.52 -1.52 1.52; Ir 1.52 1.52 -1.52; Al -2.93 0.00 0.00; Al 0.00 0.00 2.93; Al 0.00 -2.93 0.00; Al 0.00 0.00 -2.93; Al 2.93 0.00 0.00; Al 0.00 2.93 0.00"}}, "at the Ir vacancy": {"lone vacancy's formation energy, eV": {"r²SCAN": 0.67, "r²SCAN+rVV10": 0.73, "PBEsol": 0.66, "RPBE": 0.59}, "solution energy, with the making of the vacancy, eV": {"from He gas": {"static": {"r²SCAN": 2.28, "r²SCAN+rVV10": 2.3, "PBEsol": 2.08, "RPBE": 2.25}, "with zero-point energies": {"r²SCAN": 2.38, "r²SCAN+rVV10": 2.4, "PBEsol": 2.18, "RPBE": 2.35}}}, "binding energy, eV": {"static": {"r²SCAN": 4.3, "r²SCAN+rVV10": 4.36, "PBEsol": 4.25, "RPBE": 4.08}, "with zero-point energies": {"r²SCAN": 4.34, "r²SCAN+rVV10": 4.4, "PBEsol": 4.28, "RPBE": 4.12}}, "agreement": "r²SCAN, r²SCAN+rVV10, PBEsol and RPBE put the static binding energy from 4.08 to 4.36 eV, a spread of 7% of r²SCAN's value.", "log₁₀ of the vacancies per host atom that would trap half of the guests": {"100 °C": {"r²SCAN": -58.1, "r²SCAN+rVV10": -58.8, "PBEsol": -57.3, "RPBE": -55.1}, "400 °C": {"r²SCAN": -32.0, "r²SCAN+rVV10": -32.4, "PBEsol": -31.6, "RPBE": -30.3}, "800 °C": {"r²SCAN": -19.9, "r²SCAN+rVV10": -20.2, "PBEsol": -19.7, "RPBE": -18.9}}, "in r²SCAN": {"form": "The guest is on a site of Ir, 0.0 Å from its centre.", "guest's nearest atoms' distances, Å": {"Al": [2.49, 2.49, 2.49, 2.49, 2.49, 2.49, 2.49, 2.49], "Ir": [3.02, 3.02, 3.02, 3.02, 3.02, 3.02]}, "guest's Bader charge, e": -0.14, "guest's Bader volume, Å³": 5.1, "quanta of the guest's vibrations, meV": [67, 67, 67], "relaxation volume, Å³": -3.3, "strain energy of the fixed cell, eV": 0.01, "atoms around the guest (x y z from it, Å)": "Al -1.44 1.44 1.44; Al 1.44 -1.44 1.44; Al -1.44 -1.44 -1.44; Al -1.44 -1.44 1.44; Al 1.44 1.44 -1.44; Al 1.44 1.44 1.44; Al -1.44 1.44 -1.44; Al 1.44 -1.44 -1.44; Ir 0.00 0.00 3.02; Ir -3.02 0.00 0.00; Ir 0.00 -3.02 0.00; Ir 3.02 0.00 0.00; Ir 0.00 0.00 -3.02; Ir 0.00 3.02 0.00"}}}, "notes_on_the_results": {"doubts": ["In r²SCAN, vacancies of all its elements, in the crystal's own proportions, cost only -0.02 eV each. So the real crystal is probably full of them, and the ideal one may describe it poorly."]}, "run_times": ["a perfect crystal, relaxed in r²SCAN in VASP, 4 runs (1 to 2 atoms): 28 to 86 s each on 32 vCPUs (AMD EPYC, Intel Xeon).", "a perfect crystal, relaxed in PBEsol in VASP, 3 runs (1 to 2 atoms): 27 to 42 s each on 32 vCPUs (AMD EPYC).", "a perfect crystal, relaxed in RPBE in VASP, 3 runs (1 to 2 atoms): 27 to 52 s each on 32 vCPUs (AMD EPYC).", "a perfect crystal, relaxed in r²SCAN+rVV10 in VASP, 3 runs (1 to 2 atoms): 52 to 92 s each on 32 vCPUs (AMD EPYC, Intel Xeon).", "a reference gas, relaxed in r²SCAN in VASP, with its vibrations (1 atoms): 48 s on 16 vCPUs (AMD EPYC).", "a reference gas, relaxed in PBEsol in VASP, with its vibrations (1 atoms): 33 s on 16 vCPUs (AMD EPYC).", "a reference gas, relaxed in RPBE in VASP, with its vibrations (1 atoms): 43 s on 16 vCPUs (AMD EPYC).", "a reference gas, relaxed in r²SCAN+rVV10 in VASP, with its vibrations (1 atoms): 65 s on 16 vCPUs (AMD EPYC).", "single points in r²SCAN and r²SCAN+rVV10 in VASP, with Bader charges by critic2, and r²SCAN's levels on the fine mesh, 7 runs (107 to 109 atoms): 1,762 to 3,736 s each on 32 vCPUs (AMD EPYC, Intel Xeon).", "a PBEsol single point in VASP, on the coarse mesh, 7 runs (107 to 109 atoms): 425 to 675 s each on 16 vCPUs (AMD EPYC, Intel Xeon).", "a RPBE single point in VASP, on the coarse mesh, 7 runs (107 to 109 atoms): 338 to 657 s each on 16 vCPUs (AMD EPYC, Intel Xeon).", "a search for forms and paths with the learned potential PET-MAD-S 1.6, which only proposes structures (109 atoms): 689 s on 8 vCPUs (AMD EPYC).", "a search for forms and paths with the learned potential PET-OMAD-S 1.0, which only proposes structures (109 atoms): 552 s on 8 vCPUs (AMD EPYC).", "the choice of the next runs, with any further paths from the learned potential PET-MAD-S 1.6, 6 runs: 2 s each on 4 vCPUs (AMD EPYC, Intel Xeon).", "a r²SCAN single point in VASP, to screen a proposed structure, 11 runs (107 to 109 atoms): 362 to 793 s each on 16 vCPUs (AMD EPYC, Intel Xeon).", "a r²SCAN relaxation in VASP, with the guest's force constants, 4 runs (108 to 109 atoms): 1,338 to 3,358 s each on 32 vCPUs (AMD EPYC, Intel Xeon).", "a r²SCAN search for a saddle in VASP, with the guest's force constants and a descent to its ends, 3 runs (109 atoms): 3,695 to 6,189 s each on 32 vCPUs (AMD EPYC, Intel Xeon).", "PBEsol single points in VASP, with and without spin, 4 runs (108 to 109 atoms): 1,080 to 1,268 s each on 16 vCPUs (AMD EPYC).", "a search for single sites' forms with the learned potential PET-MAD-S 1.6, which only proposes structures, 2 runs (107 atoms): 294 to 433 s each on 4 vCPUs (AMD EPYC).", "a search for single sites' forms with the learned potential PET-OMat-S 1.0, which only proposes structures, 2 runs (107 atoms): 166 to 245 s each on 4 vCPUs (AMD EPYC).", "a r²SCAN relaxation in VASP, 2 runs (107 atoms): 640 to 984 s each on 32 vCPUs (AMD EPYC).", "a search for the guest's forms at a vacancy with the learned potential PET-MAD-S 1.6, which only proposes structures, 4 runs (108 atoms): 102 to 228 s each on 8 vCPUs (AMD EPYC).", "a search for the guest's forms at a vacancy with the learned potential PET-OMAD-S 1.0, which only proposes structures, 2 runs (108 atoms): 89 to 91 s each on 8 vCPUs (AMD EPYC)."]}